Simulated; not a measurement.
{"material": "I4/mmm Sr₂TiO₄(001) on P6₃/mmc SrCuAs(10-10)", "family": "junctions of semiconductors and insulators", "design": {"substrate": "SrCuAs", "film": "Sr2TiO4", "fit": 1}, "method": "One abrupt interface between two stoichiometric slabs in vacuum, at 0 K, with the film strained to the substrate. Indices are on the axes of each space group's standard setting. Each crystal was relaxed beforehand in r²SCAN+rVV10 in VASP. The learned potential PET-MAD ranked its faces and endings, and with D3 chose the arrangement, and but for magnetic metals and some other magnets set the film's thinning and inner displacements and each slab's far face, which DFT holds as they are. r²SCAN+rVV10 in our DFT code (PAW, 480 eV, dipole correction) relaxed up to 6 Å on each side of the interface, and the same atoms of each slab alone, for up to three pairs of endings. The values are those of the pair with the highest work of separation less the cost of its two cuts, which is the potential's less what the bare slabs gain in DFT. Band edges are those of the unstrained bulk crystals in HSE06, plus any spin–orbit shift from r²SCAN in VASP, lined up by the atoms' potentials in each slab's middle, and followed to the interface along any field there.", "check_against_measurements": {"summary": "The valence offsets were compared with published measurements on 103 pairs, whatever face was measured, and the conduction offsets on 40, many of them derived from measured gaps. They were 0.91 and 0.93 eV off (root mean square). Half of the valence offsets were within 0.38 eV, but 19 missed by over 1 eV, and the worst by 3.9 eV. Sorted afterwards, those with a face that is said to be made neutral by a partly filled plane, or with a warning of a field, did no better than predicting no change, and those with a gap of over 6 eV were about 1.2 eV off. The work and the dipole are unchecked. About a fifth of the library was added after this comparison: most of its magnets, ordered alloys and semimetals, every crystal of over 24 atoms, and those with Pr, Nd or a noble gas.", "properties": {"valence offset": {"bar": "missed, with a mean error in a change of 0.92 eV, against a bar of 0.35 and 1.76 for predicting no change", "least_change_taken_as_resolved": "0.95 eV"}, "conduction offset": {"bar": "missed, with a mean error in a change of 0.70 eV, against a bar of 0.35 and 1.42 for predicting no change", "least_change_taken_as_resolved": "0.95 eV"}}}, "known_limit": "Our DFT code often warns that a k-mesh, which is shifted off Γ, lacks the crystal's symmetry. For 107 bulk crystals with that warning, the HSE06 gaps were within 0.1 eV of VASP's. Its effect on the slabs is untested.", "warnings": ["Nothing tests how far the two crystals would react in time, or whether this interface could be grown. Other faces, endings or oxygen contents can give very different values."], "caution": "Some of these results are doubtful; see the notes after them.", "substrate": {"formula": "SrCuAs", "space_group": "P6_3/mmc", "lattice_lengths_A": [4.242, 4.242, 8.512], "face": "(10-10)", "cells_in_the_ending": 1, "outer_planes_before_relaxing": "Cu, As at 1.2 Å, Sr₂ at 2.4 Å", "on_the_relaxed_bare_face": "each element's outermost atom lies at a depth of 0.0 Å for Cu, 0.8 Å for As and 2.1 Å for Sr", "hse06_gap_eV": 0.52, "r2scan_rvv10_gap_without_spin_orbit_coupling_eV": 0.11, "spin_orbit_coupling_included": true, "bare_ionisation_energy_eV": 3.52, "bare_electron_affinity_eV": 3.0}, "film": {"formula": "Sr2TiO4", "space_group": "I4/mmm", "lattice_lengths_A": [3.881, 3.881, 12.579], "face": "(001)", "cells_in_the_ending": 1, "outer_planes_before_relaxing": "SrO, TiO₂ at 2.0 Å", "on_the_relaxed_bare_face": "each element's outermost atom lies at a depth of 0.0 Å for O, 0.1 Å for Sr and 2.0 Å for Ti", "note": "The lattice lengths are the unstrained crystal's, and the bare levels the strained film's.", "hse06_gap_eV": 3.53, "r2scan_rvv10_gap_without_spin_orbit_coupling_eV": 2.43, "spin_orbit_coupling_included": true, "bare_ionisation_energy_eV": 4.75, "bare_electron_affinity_eV": 1.21}, "fit": "5 cells of Sr₂TiO₄(001) on 2 of SrCuAs(10-10), with [120] along [1-210], in 72.2 Å² and 177 atoms; the film is strained by −1.9% and −2.2% in the plane and +1.6% along its normal", "values": {"valence_offset_eV": -2.91, "conduction_offset_eV": 0.1, "work_of_separation_J_per_m2": 0.73, "shortest_distance_across_A": 1.97, "interface_dipole_eV": -1.69, "alignment": "between types I and II, as the two conduction edges are nearly level"}, "standard_errors": {"valence_offset_eV": 0.2, "conduction_offset_eV": 0.2, "interface_dipole_eV": 0.2}, "definitions": {"valence_offset_eV": "The film's valence edge less the substrate's.", "conduction_offset_eV": "The film's conduction edge less the substrate's.", "work_of_separation_J_per_m2": "The energy to part the interface into two relaxed slabs, with the film still strained.", "shortest_distance_across_A": "The shortest distance between an atom of the substrate and one of the film.", "interface_dipole_eV": "How far joining raises the film's levels against the substrate's, from where a common vacuum level puts them.", "standard_errors": "Rough allowances for tied endings, a field in a slab, charge in r²SCAN's bands or a semimetal's gap on the k-mesh. They aren't statistical, and leave out the method's own error."}, "search": ["the learned potential PET-MAD, with D3's dispersion, relaxed 32 placings, and has a work of separation of 0.81 J/m² for this one", "SrCuAs ends, before relaxing and in one cell of its face, in Cu, As at 1.2 Å, Sr₂ at 2.4 Å", "Sr₂TiO₄ ends, before relaxing and in one cell of its face, in SrO, TiO₂ at 2.0 Å"], "other_endings": [], "bonding": "shortest distance across 1.97 Å (O–Cu, the film's atom first); contacts within 1.17 times their covalent radii and 0.7 Å of both atoms' shortest: O–Cu 2.8 per nm² at 1.97 Å, Sr–As 4.2 per nm² at 3.16–3.66 Å", "structure": {"cell_A": [[8.484, 0.0, 0.0], [0.0, 8.512, 0.0], [0.0, 0.0, 56.0]], "symbols": "Cu As Sr Sr Cu As Cu As Sr Sr Cu As Cu As Sr Sr Cu As Cu As Sr Sr Cu As Cu As Sr Sr Cu As Cu As Sr Sr As Cu Cu As Sr Sr Cu As Cu As Sr Sr Cu As Cu As Sr Sr Cu As Cu As Sr Sr Cu As Cu As Sr Sr Cu As Cu As Sr Sr As Cu O Sr Ti O O Sr O O Sr Ti O O Sr O O Sr Ti O O Sr O O Sr Ti O O Sr O O Sr Ti O O Sr O O Sr Ti O O Sr O O Sr Ti O O Sr O O Sr Ti O O Sr O O Sr Ti O O Sr O O Sr Ti O O Sr O O Sr Ti O O Sr O O Sr Ti O O Sr O O Sr Ti O O Sr O O Sr Ti O O Sr O O Sr Ti O O Sr O", "substrate_atoms": 72, "positions_from_the_learned_potential_A": [[2.12, 6.38, 7.33], [8.48, 6.38, 8.17], [2.12, 0.02, 9.44], [2.12, 4.23, 9.44], [4.24, 6.38, 10.61], [4.24, 2.13, 10.56], [2.12, 2.13, 11.83], [2.12, 6.38, 11.82], [0.0, 0.0, 13.05], [0.0, 4.26, 13.05], [2.12, 6.38, 14.27], [2.12, 2.13, 14.27], [0.0, 2.13, 15.5], [0.0, 6.38, 15.5], [2.12, 0.0, 16.72], [2.12, 4.26, 16.72], [4.24, 6.38, 17.95], [4.24, 2.13, 17.95], [2.12, 2.13, 19.17], [2.12, 6.38, 19.17], [0.0, 0.0, 20.4], [0.0, 4.26, 20.4], [2.12, 6.38, 21.62], [2.12, 2.13, 21.62], [0.0, 2.13, 22.84], [0.0, 6.38, 22.84], [2.12, 8.49, 24.06], [2.12, 4.28, 24.06], [4.24, 6.41, 25.31], [4.25, 2.11, 25.26], [2.12, 2.13, 26.47], [2.12, 6.39, 26.57], [8.48, 0.02, 27.59], [8.46, 4.22, 27.77], [2.12, 2.12, 28.87], [0.02, 1.74, 30.0], [6.36, 6.38, 7.33], [4.24, 6.38, 8.17], [6.37, 0.02, 9.44], [6.36, 4.23, 9.44], [8.48, 6.38, 10.61], [0.0, 2.13, 10.56], [6.36, 2.13, 11.83], [6.36, 6.38, 11.82], [4.24, 0.0, 13.05], [4.24, 4.26, 13.05], [6.36, 6.38, 14.27], [6.36, 2.13, 14.27], [4.24, 2.13, 15.5], [4.24, 6.38, 15.5], [6.36, 0.0, 16.72], [6.36, 4.26, 16.72], [8.48, 6.38, 17.95], [8.48, 2.13, 17.95], [6.36, 2.13, 19.17], [6.36, 6.38, 19.17], [4.24, 0.0, 20.4], [4.24, 4.26, 20.4], [6.36, 6.38, 21.62], [6.36, 2.13, 21.62], [4.24, 2.13, 22.84], [4.24, 6.38, 22.84], [6.36, 8.5, 24.05], [6.36, 4.27, 24.06], [0.0, 6.37, 25.31], [8.48, 2.14, 25.26], [6.36, 2.13, 26.49], [6.36, 6.39, 26.56], [4.26, 0.05, 27.76], [4.23, 4.24, 27.6], [6.36, 2.15, 28.91], [4.2, 2.49, 30.0], [3.82, 2.93, 48.67], [2.98, 0.39, 48.52], [3.83, 2.94, 46.7], [2.12, 2.08, 46.68], [4.67, 1.23, 46.69], [2.98, 0.38, 44.8], [3.82, 2.93, 44.66], [2.98, 0.38, 42.31], [3.83, 2.94, 42.17], [2.98, 0.38, 40.3], [4.67, 1.23, 40.3], [2.13, 2.08, 40.3], [3.83, 2.94, 38.42], [2.98, 0.38, 38.28], [3.8, 2.91, 35.9], [2.99, 0.34, 35.79], [3.82, 2.93, 33.96], [2.12, 2.08, 33.82], [4.66, 1.23, 33.89], [2.92, 0.36, 32.02], [2.13, 6.34, 31.93], [5.52, 8.04, 48.67], [4.68, 5.49, 48.52], [5.52, 8.04, 46.7], [3.82, 7.19, 46.68], [6.36, 6.34, 46.69], [4.67, 5.49, 44.8], [5.52, 8.04, 44.66], [4.67, 5.49, 42.31], [5.52, 8.04, 42.17], [4.67, 5.49, 40.3], [6.37, 6.34, 40.3], [3.82, 7.19, 40.3], [5.52, 8.04, 38.42], [4.67, 5.49, 38.28], [5.51, 8.06, 35.94], [4.69, 5.52, 35.79], [5.51, 8.04, 33.88], [3.82, 7.18, 33.93], [6.37, 6.34, 33.95], [4.69, 5.47, 32.05], [3.88, 2.97, 31.87], [0.43, 1.23, 48.67], [8.07, 7.2, 48.52], [0.43, 1.23, 46.7], [7.22, 0.38, 46.68], [1.27, 8.04, 46.69], [8.07, 7.19, 44.8], [0.43, 1.23, 44.66], [8.07, 7.19, 42.31], [0.43, 1.23, 42.17], [8.07, 7.19, 40.3], [1.28, 8.04, 40.3], [7.22, 0.38, 40.3], [0.43, 1.23, 38.42], [8.07, 7.19, 38.28], [0.45, 1.25, 35.89], [8.05, 7.16, 35.79], [0.43, 1.24, 33.96], [7.22, 0.38, 33.91], [1.27, 8.05, 33.88], [8.05, 7.21, 32.06], [7.23, 4.71, 31.95], [2.12, 6.34, 48.67], [1.28, 3.79, 48.52], [2.13, 6.34, 46.7], [0.43, 5.49, 46.68], [2.97, 4.64, 46.69], [1.28, 3.79, 44.8], [2.12, 6.34, 44.66], [1.28, 3.79, 42.31], [2.13, 6.34, 42.17], [1.28, 3.79, 40.3], [2.98, 4.64, 40.3], [0.43, 5.49, 40.3], [2.13, 6.34, 38.42], [1.28, 3.79, 38.28], [2.12, 6.34, 35.93], [1.26, 3.83, 35.79], [2.13, 6.34, 33.88], [0.43, 5.49, 33.93], [2.98, 4.62, 33.89], [1.34, 3.81, 32.01], [0.37, 1.2, 31.86], [7.21, 4.64, 48.67], [6.37, 2.09, 48.52], [7.22, 4.64, 46.7], [5.52, 3.78, 46.68], [8.06, 2.93, 46.69], [6.37, 2.09, 44.8], [7.21, 4.64, 44.66], [6.37, 2.08, 42.31], [7.22, 4.64, 42.17], [6.37, 2.08, 40.3], [8.07, 2.94, 40.3], [5.52, 3.79, 40.3], [7.22, 4.64, 38.42], [6.37, 2.08, 38.28], [7.23, 4.62, 35.94], [6.37, 2.09, 35.79], [7.23, 4.64, 33.87], [5.52, 3.78, 33.92], [8.08, 2.93, 33.89], [6.37, 2.08, 32.1], [5.5, 7.97, 31.95]], "relaxed_positions_A": [[2.12, 6.38, 7.33], [8.48, 6.38, 8.17], [2.12, 0.02, 9.44], [2.12, 4.23, 9.44], [4.24, 6.38, 10.61], [4.24, 2.13, 10.56], [2.12, 2.13, 11.83], [2.12, 6.38, 11.82], [0.0, 0.0, 13.05], [0.0, 4.26, 13.05], [2.12, 6.38, 14.27], [2.12, 2.13, 14.27], [0.0, 2.13, 15.5], [0.0, 6.38, 15.5], [2.12, 0.0, 16.72], [2.12, 4.26, 16.72], [4.24, 6.38, 17.95], [4.24, 2.13, 17.95], [2.12, 2.13, 19.17], [2.12, 6.38, 19.17], [0.0, 0.0, 20.4], [0.0, 4.26, 20.4], [2.12, 6.38, 21.62], [2.12, 2.13, 21.62], [0.0, 2.13, 22.84], [0.0, 6.38, 22.84], [2.12, 8.5, 24.06], [2.12, 4.27, 24.06], [4.24, 6.4, 25.3], [4.25, 2.11, 25.27], [2.12, 2.13, 26.47], [2.12, 6.38, 26.56], [8.49, 0.01, 27.61], [8.47, 4.2, 27.77], [2.12, 2.12, 28.9], [0.05, 1.76, 30.01], [6.36, 6.38, 7.33], [4.24, 6.38, 8.17], [6.37, 0.02, 9.44], [6.36, 4.23, 9.44], [8.48, 6.38, 10.61], [0.0, 2.13, 10.56], [6.36, 2.13, 11.83], [6.36, 6.38, 11.82], [4.24, 0.0, 13.05], [4.24, 4.26, 13.05], [6.36, 6.38, 14.27], [6.36, 2.13, 14.27], [4.24, 2.13, 15.5], [4.24, 6.38, 15.5], [6.36, 0.0, 16.72], [6.36, 4.26, 16.72], [8.48, 6.38, 17.95], [8.48, 2.13, 17.95], [6.36, 2.13, 19.17], [6.36, 6.38, 19.17], [4.24, 0.0, 20.4], [4.24, 4.26, 20.4], [6.36, 6.38, 21.62], [6.36, 2.13, 21.62], [4.24, 2.13, 22.84], [4.24, 6.38, 22.84], [6.36, 8.5, 24.06], [6.36, 4.26, 24.06], [0.0, 6.36, 25.3], [8.48, 2.14, 25.27], [6.36, 2.12, 26.5], [6.36, 6.38, 26.56], [4.26, 0.05, 27.77], [4.24, 4.23, 27.62], [6.36, 2.12, 28.93], [4.2, 2.46, 30.01], [3.82, 2.94, 48.67], [2.98, 0.39, 48.52], [3.82, 2.94, 46.7], [2.12, 2.09, 46.69], [4.66, 1.24, 46.69], [2.97, 0.39, 44.81], [3.82, 2.94, 44.67], [2.97, 0.39, 42.32], [3.82, 2.94, 42.17], [2.97, 0.39, 40.3], [4.67, 1.24, 40.3], [2.12, 2.09, 40.3], [3.82, 2.94, 38.42], [2.97, 0.39, 38.28], [3.8, 2.93, 35.92], [2.99, 0.35, 35.8], [3.83, 2.94, 33.97], [2.12, 2.09, 33.84], [4.65, 1.24, 33.91], [2.92, 0.38, 32.02], [2.13, 6.35, 31.94], [5.51, 8.05, 48.67], [4.67, 5.5, 48.52], [5.52, 8.05, 46.7], [3.82, 7.2, 46.69], [6.36, 6.35, 46.69], [4.67, 5.5, 44.81], [5.51, 8.05, 44.67], [4.67, 5.5, 42.32], [5.52, 8.05, 42.17], [4.67, 5.5, 40.3], [6.37, 6.35, 40.3], [3.82, 7.2, 40.3], [5.52, 8.05, 38.42], [4.67, 5.5, 38.28], [5.5, 8.07, 35.97], [4.69, 5.52, 35.8], [5.51, 8.04, 33.89], [3.82, 7.19, 33.95], [6.37, 6.35, 33.98], [4.7, 5.48, 32.07], [3.89, 2.97, 31.88], [0.42, 1.24, 48.67], [8.07, 7.2, 48.52], [0.43, 1.24, 46.7], [7.21, 0.39, 46.69], [1.27, 8.05, 46.69], [8.06, 7.2, 44.81], [0.42, 1.24, 44.67], [8.06, 7.2, 42.32], [0.43, 1.24, 42.17], [8.06, 7.2, 40.3], [1.28, 8.05, 40.3], [7.21, 0.39, 40.3], [0.43, 1.24, 38.42], [8.06, 7.2, 38.28], [0.45, 1.25, 35.92], [8.05, 7.17, 35.8], [0.43, 1.25, 33.97], [7.22, 0.39, 33.94], [1.27, 8.06, 33.89], [8.04, 7.22, 32.07], [7.23, 4.72, 31.97], [2.12, 6.35, 48.67], [1.28, 3.8, 48.52], [2.13, 6.35, 46.7], [0.42, 5.49, 46.69], [2.97, 4.64, 46.69], [1.28, 3.8, 44.81], [2.12, 6.35, 44.67], [1.28, 3.79, 42.32], [2.13, 6.35, 42.17], [1.28, 3.79, 40.3], [2.97, 4.64, 40.3], [0.43, 5.5, 40.3], [2.13, 6.35, 38.42], [1.28, 3.79, 38.28], [2.12, 6.35, 35.95], [1.26, 3.84, 35.8], [2.13, 6.35, 33.88], [0.43, 5.51, 33.95], [2.98, 4.64, 33.9], [1.33, 3.81, 32.01], [0.36, 1.22, 31.88], [7.21, 4.64, 48.67], [6.37, 2.09, 48.52], [7.22, 4.65, 46.7], [5.51, 3.79, 46.69], [8.06, 2.94, 46.69], [6.37, 2.09, 44.81], [7.21, 4.64, 44.67], [6.37, 2.09, 42.32], [7.22, 4.65, 42.17], [6.37, 2.09, 40.3], [8.06, 2.94, 40.3], [5.52, 3.79, 40.3], [7.22, 4.65, 38.42], [6.37, 2.09, 38.28], [7.23, 4.63, 35.97], [6.37, 2.09, 35.8], [7.23, 4.65, 33.88], [5.52, 3.79, 33.94], [8.08, 2.95, 33.91], [6.37, 2.09, 32.1], [5.5, 7.98, 31.97]], "largest_force_eV_per_A": 0.013}, "notes_on_the_results": {"warnings": ["In r²SCAN's narrower gaps the two crystals' bands overlap, so charge that passes between them may make the offsets too small."]}, "run_times": ["structure search with the learned potential PET-MAD and D3 (177 atoms): 442 s on 16 vCPUs (AMD EPYC).", "r²SCAN+rVV10 potentials and edges of a bulk crystal in our DFT code, 2 runs (6 to 7 atoms): 4 to 8 s each on 16 vCPUs (AMD EPYC).", "HSE06 band edges of a bulk crystal in our DFT code, 2 runs (6 to 7 atoms): 5 to 10 s each on 16 vCPUs (AMD EPYC).", "r²SCAN+rVV10 relaxation of a slab in our DFT code, 3 runs (72 to 177 atoms): 79 to 1,219 s each on 16 vCPUs (Intel Xeon).", "r²SCAN+rVV10 single point of a slab in our DFT code (177 atoms): 487 s on 60 vCPUs (AMD EPYC).", "r²SCAN+rVV10 single point of a slab in our DFT code, 2 runs (72 to 105 atoms): 60 to 163 s each on 16 vCPUs (Intel Xeon)."]}